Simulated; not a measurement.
{"formula": "MgPo(BO3)2", "space_group": "R-3", "property": "band gap", "method": {"name": "HSE06, without phonons or spin–orbit coupling, but for the values that name the coupling", "program": "dft", "known_error": "We have no test against measurement on compounds of Po or At, and in our tests on 56 of Tl, Pb or Bi, HSE06 without spin–orbit coupling missed the measured gap by 0.5 eV on average, and was usually too wide."}, "notes": ["HSE06's band edges were sought on its k-mesh, at points where the ground state's bands lie at or near their edges, and where its own levels pointed to a narrower gap. So a place that symmetry doesn't fix is usually taken from those bands, and is only rough.", "The change that spin–orbit coupling makes to the gap is from HSE06 made self-consistent with it.", "In our tests on 16 gaps under 4 eV, HSE06 with the coupling was 0.2 eV narrower than measured on average, and it can be 1 eV narrower in an ionic crystal.", "Coordinates of k are in the reciprocal axes of the conventional cell.", "The remaining notes are on the crystal's structure and ground state.", "Nearly all the compounds of Po from which the hull is built are copies of like elements' compounds, so a missing competing phase is likelier than usual."], "structure": {"cell": {"a": 4.854, "c": 15.577}, "sites": [["Mg", "3a", 0, 0, 0], ["B", "6c", 0, 0, 0.2538], ["Po", "3b", 0, 0, 0.5], ["O", "18f", 0.0209, 0.2936, 0.7471]], "relaxed_in": "r²SCAN", "starting_structure": "a guess, made by putting other elements into another crystal's structure, with its cell estimated from like compounds, by learned potentials and a fit to DFT's volumes"}, "values": {"band_gap_eV": 5.12, "gap_type": "indirect", "valence_top_at": "near k = (0.16, 0.2, 1.22)", "conduction_bottom_at": "zone-boundary point k = (0.5, 0, 0.5)", "least_direct_gap_eV": 5.33, "least_direct_gap_at": "near k = (0.15, 0.25, 1.08)", "band_gap_with_spin_orbit_eV": 3.81, "least_direct_gap_with_spin_orbit_eV": 3.97}, "ground_state": {"method": "r²SCAN", "program": "dft", "energy_above_hull_meV_per_atom": 4, "band_gap_eV": 4.32, "band_gap_with_spin_orbit_eV": 3.06, "magnetic_order": "none"}, "run_times": {"this_property": ["HSE06 single point with band energies, 2 runs (10 atoms): 10 s (4×4×4 k-mesh, bands at 2 k-points) and 12 s (50 k-points, bands at 4 k-points) on 16 vCPUs.", "HSE06+SOC single point with band energies (10 atoms, 50 k-points, bands at 4 k-points): 56 s on 16 vCPUs (AMD EPYC).", "Together these used 21 vCPU-minutes."]}}